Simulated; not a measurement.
{"material": "amorphous As₃₄Si₉Se₃₉.₉Te₁₇.₁", "family": "chalcogenide glasses", "design": {"Ge": 0, "As": 34, "Sb": 0, "Si": 9, "Ga": 0, "chalcogens": {"Se": 70, "Te": 30}}, "nominal_atomic_percent": {"As": 34, "Si": 9, "Se": 39.9, "Te": 17.1}, "method": "One small cell of this glass, which a learned potential quenched from the melt. r²SCAN-D3 in the DFT code relaxed the atoms without spin, in a cell whose volume the potential had set, and HSE06 was run on the result. A gap lies between a cell's highest filled and lowest empty levels at Γ. The gap without tail states leaves about four orbitals per hundred atoms out of each band. The formation energy is from the elements' crystals, with no correction. The quench is many orders of magnitude faster than any real melt's, and the glass has no hydrogen or pores, so a deposited film may be denser or lighter. This composition may crystallise or unmix when it is really melted. In tests r²SCAN-D3 lowered the potential's resting cells by 20 to 75 meV/atom, so the potential's structures are approximate.", "check_against_measurements": "None of these values has been checked against measurements.", "atoms_in_the_cell": {"As": 28, "Se": 32, "Si": 7, "Te": 14}, "shows_crystalline_order": false, "formation_energy_ev_per_atom": -0.059, "r2scan_gap_ev": 0.961, "r2scan_gap_without_tail_states_ev": 1.462, "hse06_gap_ev": 1.35, "hse06_gap_without_tail_states_ev": 1.891, "relaxation": {"converged": true, "steps": 9, "energy_change_ev": -1.287, "largest_force_left_ev_per_angstrom": 0.054}, "structure_from_the_learned_potential": {"cubic_cell_side_angstrom": 13.711, "positions_angstrom": {"As": [[11.974, 6.74, 1.488], [8.778, 1.26, 0.589], [9.294, 0.673, 9.779], [6.439, 5.959, 11.522], [12.113, 5.66, 5.835], [11.629, 11.041, 0.192], [8.217, 11.645, 5.127], [4.568, 1.34, 6.374], [3.653, 9.363, 8.947], [5.125, 1.284, 10.263], [12.506, 0.704, 8.174], [5.711, 7.523, 1.075], [7.264, 4.351, 0.857], [0.267, 3.79, 2.67], [12.066, 0.81, 0.577], [12.891, 4.252, 12.476], [10.639, 4.362, 13.506], [4.706, 4.647, 5.884], [8.607, 5.222, 10.42], [7.091, 5.122, 6.764], [10.663, 2.624, 1.548], [0.822, 5.679, 6.436], [4.485, 7.274, 7.88], [9.805, 2.844, 6.308], [7.541, 0.311, 4.775], [1.146, 8.173, 6.483], [1.83, 0.54, 10.516], [6.791, 7.685, 6.957]], "Se": [[0.076, 1.952, 13.083], [13.008, 0.408, 2.799], [2.582, 13.274, 4.054], [3.979, 3.278, 7.711], [12.099, 6.721, 11.366], [11.472, 9.488, 8.953], [1.406, 8.477, 8.858], [12.087, 3.279, 5.644], [9.095, 11.895, 7.379], [3.476, 8.007, 5.819], [13.581, 9.704, 13.161], [10.11, 9.324, 13.144], [6.963, 2.155, 1.856], [3.662, 13.429, 9.135], [7.598, 7.188, 13.257], [2.105, 12.835, 0.574], [5.668, 12.349, 2.03], [8.651, 4.564, 5.029], [6.871, 0.886, 7.035], [5.727, 5.461, 2.342], [5.078, 2.755, 4.467], [2.29, 2.66, 1.975], [5.762, 3.986, 12.702], [11.525, 13.668, 10.248], [10.082, 8.603, 5.836], [3.369, 9.825, 2.71], [8.122, 7.911, 8.98], [7.108, 8.847, 2.595], [9.839, 1.011, 4.738], [11.272, 5.799, 8.132], [7.568, 3.837, 8.79], [3.296, 2.116, 11.596]], "Si": [[3.402, 12.081, 2.293], [0.027, 5.288, 0.77], [10.828, 10.451, 6.988], [1.514, 0.53, 2.286], [10.229, 7.826, 7.988], [12.019, 8.037, 13.164], [5.549, 10.378, 3.219]], "Te": [[12.711, 11.491, 5.667], [2.288, 6.353, 0.572], [9.358, 2.905, 11.583], [11.442, 10.349, 2.766], [0.467, 12.405, 7.804], [0.618, 2.382, 9.055], [9.302, 12.737, 1.839], [8.301, 12.442, 11.248], [6.036, 13.505, 12.277], [4.079, 8.733, 11.467], [13.342, 8.312, 3.089], [1.682, 5.621, 3.944], [5.783, 10.868, 5.693], [2.48, 6.494, 11.548]]}}, "structure_relaxed_by_dft": {"cubic_cell_side_angstrom": 13.711, "positions_angstrom": {"As": [[11.944, 6.717, 1.464], [8.876, 1.14, 0.608], [9.288, 0.864, 9.87], [6.537, 6.161, 11.503], [12.098, 5.696, 5.863], [11.926, 11.114, 0.569], [8.346, 11.667, 5.157], [4.646, 1.128, 6.314], [3.727, 9.377, 8.857], [5.069, 1.418, 10.263], [12.427, 0.521, 8.24], [5.912, 7.528, 1.158], [7.29, 4.251, 0.75], [0.254, 3.766, 2.541], [12.057, 0.798, 0.43], [12.884, 4.375, 12.347], [10.623, 4.281, 13.352], [4.597, 4.462, 5.688], [8.639, 5.266, 10.33], [6.979, 5.14, 6.711], [10.735, 2.635, 1.438], [0.846, 5.7, 6.397], [4.6, 7.199, 7.953], [9.854, 2.84, 6.461], [7.68, 0.297, 4.757], [1.356, 8.161, 6.206], [1.752, 0.62, 10.405], [6.863, 7.679, 6.941]], "Se": [[13.585, 1.94, 12.798], [12.949, 0.319, 2.711], [2.431, 13.166, 4.068], [3.855, 3.094, 7.499], [11.962, 6.864, 11.47], [11.542, 9.513, 8.966], [1.476, 8.552, 8.589], [12.19, 3.292, 5.878], [9.226, 11.848, 7.384], [3.74, 7.954, 5.817], [0.008, 9.702, 13.478], [10.267, 9.657, 13.316], [6.938, 2.099, 1.69], [3.652, 13.625, 8.971], [7.733, 7.305, 13.301], [2.132, 12.731, 0.587], [5.561, 12.257, 2.062], [8.74, 4.59, 5.189], [6.936, 0.888, 7.065], [6.08, 5.461, 2.45], [5.155, 2.628, 4.37], [2.185, 2.545, 1.78], [5.592, 4.341, 12.713], [11.368, 13.593, 10.34], [10.113, 8.537, 5.858], [3.354, 9.694, 2.85], [8.14, 7.992, 8.963], [7.122, 8.796, 2.829], [9.928, 1.154, 4.754], [11.276, 5.81, 8.168], [7.14, 4.068, 8.83], [3.181, 2.226, 11.546]], "Si": [[3.319, 11.943, 2.354], [0.007, 5.333, 0.69], [10.962, 10.418, 6.937], [1.419, 0.451, 2.263], [10.285, 7.862, 8.024], [12.021, 8.169, 13.25], [5.518, 10.334, 3.31]], "Te": [[12.931, 11.411, 5.672], [2.37, 6.2, 0.331], [8.953, 2.967, 11.673], [11.432, 10.208, 3.085], [0.245, 12.14, 8.248], [0.456, 2.334, 8.936], [9.161, 12.752, 2.059], [8.169, 12.604, 11.13], [5.904, 13.648, 12.247], [3.606, 8.972, 11.422], [13.297, 8.193, 3.179], [1.759, 5.489, 3.912], [5.871, 10.903, 5.763], [2.553, 6.384, 11.33]]}}, "run_times": ["a learned potential's quench at 0.5 K/ps in LAMMPS, 4 melts to a run, 4 runs (399 to 401 atoms): 6,061 to 6,212 s each on 4 vCPUs (AMD EPYC).", "a learned potential's quench of 6 small cells in LAMMPS (82 atoms): 209 s on 4 vCPUs (AMD EPYC).", "r²SCAN-D3 relaxation, 6 runs (77 to 83 atoms): 101 to 244 s each on 16 vCPUs (AMD EPYC, Intel Xeon).", "r²SCAN-D3 single point, 6 runs (77 to 83 atoms): 9 to 16 s each on 16 vCPUs (AMD EPYC).", "HSE06 single point, 6 runs (77 to 83 atoms): 24 to 73 s each on 16 vCPUs (AMD EPYC, Intel Xeon)."]}